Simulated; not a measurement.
{"property": "nucleation of a metal on a surface: a small cluster, flat against heaped", "metal": "Mg", "atoms": 2, "substrate": "Cu(111)", "series": ["Mg clusters on Cu(111), by the number of atoms", "Clusters of 2 atoms on Cu(111), by the metal", "Clusters of 2 Mg atoms, by the substrate"], "slab": "The slab was cut from the bulk crystal, and its lowest 32 atoms are held. Its cell has 64 atoms.", "method": "Plane-wave PAW DFT, with a dipole correction, a 3×3 k-mesh and 0.15 eV of Gaussian smearing, from which the energies are extrapolated to none. r²SCAN+rVV10 (cutoff 450 eV) chose the structures. RPBE (420 eV) and PBEsol (420 eV) relaxed those again wherever they give a value, with no wider search. Each of these has its own lattice constant. In the DFT code each final energy had a search for lower electronic states with collinear spins, which doesn't try every magnetic order. There is no spin–orbit, zero-point or thermal term, and no vibrations were calculated. The free atom is in each method's lowest state, which needn't be the real atom's.", "search": "The learned potentials PET-MAD-S v1.6.0 and PET-OMat-S v1.0.0 (with D3) relaxed 200 random, grown and altered starts, and any that split or came within 4.3 Å of its periodic image was dropped. r²SCAN+rVV10 at 450 eV on a 2×2 k-mesh shifted off Γ began to relax 7 of their low structures, and went on with 4, of which 2 had the full settings. A potential also chose some of the relaxations' steps, but every structure here ends on DFT's own forces (at most 0.06 eV/Å, or 0.08 in the other relaxed methods).", "definitions": "A cluster is heaped if an atom sits on top of others, or stands over 1.2 Å above one and clearly further from the slab, so an upright one counts. Any other is called flat, and can be tilted, puckered or even three-dimensional. Either may be a saddle. One under which a bond of the slab has parted counts apart, as reacted. Reactions, alloying and defects weren't searched for. But for their difference, the energies are of the lower of flat and heaped, and a positive binding is a gain.", "known_errors": "This method missed our own marks against measurements. In r²SCAN+rVV10, dimers' binding on metals had a median error of 47% (0.09 eV; always guessing the measured median gives 34%), too strong in 6 of 14, with the right sign in 10 of 11 changes over 0.1 eV. Lone atoms' binding, nearly all on metals, had a median error of 26% (0.53 eV; always guessing the measured median gives 15%), too strong in 21 of 26, with the right sign in 48 of 62 changes over 0.1 eV. Whether the flat cluster of six is the lower gave the observed wetting in 50 of 59 pairs, and wrongly said 'wets' in 9 and 'does not wet' in 0, while guessing that metals alone are wetted gets 50. No nitride, silica or passivated face was among these. A search of twice the effort from another seed, on 25 random pairs of this sort, ended over 0.1 eV lower for 8 of 129 structures and as much higher for 1 (by at most 1.2 eV, or 11% of that one's binding against free atoms). It found 6 forms that the first hadn't, and missed 3. With a denser mesh (and a metal one layer thicker) or a wider sheet, the binding per atom of 12 clusters of four against free atoms moved by at most 0.09 eV (2%). Heaped less flat moved by at most 0.11 eV (10% of its mean size), but for one case whose new search missed the lowest heap, by 2.0 eV.", "energies_eV": {"binding per atom, against lone adatoms": {"r²SCAN+rVV10": -0.09, "RPBE": -0.05, "PBEsol": -0.08}, "binding of the last atom, against a lone adatom": {"r²SCAN+rVV10": -0.17, "RPBE": -0.1, "PBEsol": -0.16}, "energy per atom over the bulk metal": {"r²SCAN+rVV10": -0.15, "RPBE": 0.04, "PBEsol": -0.15}, "binding per atom, against free atoms": {"r²SCAN+rVV10": 1.97, "RPBE": 1.3, "PBEsol": 1.87}}, "agreement_on_the_sign": {"binding per atom, against lone adatoms": "all 3 methods agree"}, "forms_not_found": {"heaped": "The potentials' search gave no heaped structure, so DFT tried none."}, "structures_in_r²SCAN+rVV10": {"surface_cell_ang": [[10.07, 0.0], [5.04, 8.72]], "flat": {"shape": "a line", "raised_atoms": 0, "distances_between_neighbours_ang": [3.21], "each_atom's_nearest_in_the_slab_ang": ["Cu 2.55, Cu 2.56, Cu 2.62", "Cu 2.55, Cu 2.56, Cu 2.62"], "heights_over_the_clean_slab's_highest_atom_but_H_ang": [2.1, 2.1], "largest_move_of_a_slab_atom_but_H_ang": 0.05, "bader_charge_e": 2.03, "atoms'_Hirshfeld_moments_muB": [0.0, 0.0], "moment_of_the_cell_muB": 0.0, "work_function_eV": 3.63, "binding_within_the_cluster_lifted_off_and_frozen_eV": 0.11, "binding_of_that_frozen_cluster_to_the_slab_eV": 3.83, "distance_to_its_periodic_image_ang": 7.5, "atoms_from_its_middle_ang": ["Mg -1.39 -0.80 0.00", "Mg 1.39 0.80 0.00"], "nearest_slab_atoms_ang": ["Cu 1.28 2.20 -2.13", "Cu -2.54 0.00 -2.13", "Cu -1.26 -2.21 -2.13", "Cu 2.55 -0.01 -2.13", "Cu 0.01 -0.01 -2.07"]}}, "lone_adatom": {"binding_against_the_free_atom_eV": {"r²SCAN+rVV10": 2.06, "RPBE": 1.35, "PBEsol": 1.95}, "in_r²SCAN+rVV10": {"each_atom's_nearest_in_the_slab_ang": ["Cu 2.55, Cu 2.55, Cu 2.55"], "heights_over_the_clean_slab's_highest_atom_but_H_ang": [2.05], "largest_move_of_a_slab_atom_but_H_ang": 0.04, "bader_charge_e": 1.09, "atoms'_Hirshfeld_moments_muB": [0.0], "moment_of_the_cell_muB": 0.0, "work_function_eV": 3.89}}, "free_atom's_unpaired_electrons": {"r²SCAN+rVV10": 0.0, "RPBE": 0.0, "PBEsol": 0.0}, "bulk_metal_cohesive_energy_eV": {"r²SCAN+rVV10": 1.82, "RPBE": 1.33, "PBEsol": 1.72}, "clean_slab_in_r²SCAN+rVV10": {"work_function_eV": 4.93}, "run_times": ["search for a cluster's structures on the learned potential PET-MAD-S v1.6.0, 2 runs (65 to 66 atoms): 125 to 396 s each on 8 vCPUs (AMD EPYC).", "search for a cluster's structures on the learned potential PET-OMat-S v1.0.0, 2 runs (65 to 66 atoms): 80 to 265 s each on 8 vCPUs (AMD EPYC).", "r²SCAN+rVV10 points of a first look at a cluster (first steps chosen on PET-MAD-S v1.6.0, corrected to them), in the DFT code, 5 runs (65 to 66 atoms): 63 to 125 s each on 8 vCPUs (AMD EPYC, AMD EPYC 9755, Intel Xeon).", "r²SCAN+rVV10 points of a first look at a cluster (first steps chosen on PET-OMat-S v1.0.0, corrected to them), in the DFT code, 5 runs (65 to 66 atoms): 60 to 147 s each on 8 vCPUs (AMD EPYC, AMD EPYC 9755, Intel Xeon).", "r²SCAN+rVV10 points that relax a cluster, with the search for lower states (first steps chosen on PET-OMat-S v1.0.0, corrected to them), in the DFT code, 3 runs (65 to 66 atoms): 1,035 to 2,861 s each on 16 vCPUs (Intel Xeon, Intel Xeon 6975P-C, Intel Xeon Platinum 8488C).", "RPBE points that relax a cluster, with the search for lower states (first steps chosen on PET-OMat-S v1.0.0, corrected to them), in the DFT code, 2 runs (65 to 66 atoms): 503 to 547 s each on 16 vCPUs (AMD EPYC 9755, Intel Xeon).", "PBEsol points that relax a cluster, with the search for lower states (first steps chosen on PET-OMat-S v1.0.0, corrected to them), in the DFT code, 2 runs (65 to 66 atoms): 157 to 191 s each on 16 vCPUs (AMD EPYC).", "r²SCAN+rVV10 single points of a cluster lifted off its slab, with the search for lower states, in the DFT code (2 atoms): 31 s on 8 vCPUs (AMD EPYC).", "r²SCAN+rVV10 relaxation of a bulk metal in the DFT code, 2 runs (1 to 2 atoms): 8 to 15 s each on 8 vCPUs (AMD EPYC).", "r²SCAN+rVV10 relaxation of a clean slab (64 atoms): 299 s on 16 vCPUs (AMD EPYC).", "test of whether clusters break a slab's bonds, on the learned potential PET-MAD-S v1.6.0 (68 atoms): 179 s on 4 vCPUs (AMD EPYC).", "test of whether clusters break a slab's bonds, on the learned potential PET-OMat-S v1.0.0 (68 atoms): 78 s on 4 vCPUs (AMD EPYC).", "r²SCAN+rVV10 points that relax a cluster, with the search for lower states (first steps chosen on PET-MAD-S v1.6.0, corrected to them), in the DFT code (65 atoms): 504 s on 16 vCPUs (AMD EPYC).", "RPBE relaxation of a bulk metal in the DFT code, 2 runs (1 to 2 atoms): 6 to 7 s each on 8 vCPUs (AMD EPYC).", "RPBE relaxation of a clean slab, 2 runs (64 atoms): 15 to 170 s each on 16 vCPUs (AMD EPYC).", "PBEsol relaxation of a bulk metal in the DFT code, 2 runs (1 to 2 atoms): 7 s each on 8 vCPUs (AMD EPYC).", "PBEsol relaxation of a clean slab, 2 runs (64 atoms): 14 to 159 s each on 16 vCPUs (AMD EPYC).", "r²SCAN+rVV10 single point of a clean slab, with the search for lower states, in the DFT code (64 atoms): 285 s on 16 vCPUs (AMD EPYC).", "r²SCAN+rVV10 states of a free atom in the DFT code (1 atoms): 36 s on 8 vCPUs (AMD EPYC).", "RPBE single point of a clean slab, with the search for lower states, in the DFT code (64 atoms): 152 s on 16 vCPUs (AMD EPYC).", "RPBE states of a free atom in the DFT code (1 atoms): 7 s on 8 vCPUs (AMD EPYC).", "PBEsol single point of a clean slab, with the search for lower states, in the DFT code (64 atoms): 147 s on 16 vCPUs (AMD EPYC).", "PBEsol states of a free atom in the DFT code (1 atoms): 6 s on 8 vCPUs (AMD EPYC)."]}